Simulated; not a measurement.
{"property": "segregation of a dopant, solute or vacancy to a planar fault", "host": "ZnS", "host_structure": "zinc-blende", "fault": "intrinsic stacking fault on (1 1 1)", "guest": "Sc on a site of Zn, at a charge of +1", "series": ["Guests on sites of Zn at the intrinsic stacking fault on (1 1 1) in zinc-blende ZnS"], "definition": "A segregation energy is that of the cell with the guest at a site, less that with it at the reference, 12.1 Å from the fault's middle. A negative one means that the fault binds the guest. The cell has a uniform background of opposite charge, and no free carriers. The record is for this charge alone, which needn't be the stable one. The fault is polar: in r²SCAN an electron's potential energy steps by +0.022 eV across it, as the height rises towards the cation face. So a positive guest lies 0.022 eV higher anywhere below the fault, until free carriers screen the step. Its energies are shifted to count from the crystal on the other side, with the repeated cell's own field taken out. Every method takes r²SCAN's step, so they agree more than they otherwise would.", "method": "r²SCAN, with plane waves and PAW, in a fixed periodic cell of 192 sites, in which the faults lie 25 Å apart and the guest 13.2 Å from its images. The learned potential PET-MAD, which knows no charge, relaxed 24 starts, with the guest or its neighbours pushed off each site. r²SCAN relaxed every atom, from each ideal site, shaken and without symmetry. The plane waves faded out smoothly about a cutoff of 360 eV, with Gaussian smearing of 0.01 eV, and energies are taken to zero width. The k-mesh was 2×2×1, shifted off Γ. The DFT code's search for lower electronic states ran on each final structure, and included magnetic ones. HSE06 and PBEsol repeated the main sites as single points on r²SCAN's structures, at 300 and 300 eV. The structures were scaled by 0.994 for PBEsol, which brings the pure host to that functional's own volume. There is no spin–orbit coupling, and no vibration or temperature. Neighbours are listed out to 2.85 Å, or to 1.22 times the nearest one's distance if that is more.", "known_errors": "No segregation energy has been checked against a measurement. Wider or longer cells moved ten guests' energies by 0.003 eV (3%) on average, and at most by 0.019. A search with about three times the starts, and harder shakes, changed one of 32 cases drawn at random by over 0.01 eV: an interstitial H, by 0.08. None of those guests had a lone pair.", "segregation_energy_on_the_site_nearest_the_fault's_middle_eV": {"r2SCAN": -0.051, "HSE06": -0.046, "PBEsol": -0.053}, "agreement": "The methods agree on the sign. They span 0.007, or 14% of their mean size.", "sites": [{"height_ang": 0.39, "segregation_energy_eV": {"r2SCAN": -0.051, "HSE06": -0.046, "PBEsol": -0.053}, "r2SCAN": {"without_the_guest": {"stacking": "hexagonal", "neighbours_ang": "4 S at 2.337", "bader_charge_e": 0.98}, "neighbours_ang": "3 S at 2.441, 1 S at 2.450", "move_off_the_site_ang": 0.06, "bader_charge_e": 1.85, "gap_on_a_mesh_that_misses_the_band_edges_eV": 2.58}}, {"height_ang": -2.73, "segregation_energy_eV": {"r2SCAN": -0.003, "HSE06": 0.003, "PBEsol": -0.006}, "r2SCAN": {"without_the_guest": {"stacking": "hexagonal", "neighbours_ang": "4 S at 2.337", "bader_charge_e": 0.97}, "neighbours_ang": "1 S at 2.436, 3 S at 2.442", "move_off_the_site_ang": 0.0, "bader_charge_e": 1.85, "gap_on_a_mesh_that_misses_the_band_edges_eV": 2.57}}, {"height_ang": 3.51, "segregation_energy_eV": {"r2SCAN": -0.044}, "r2SCAN": {"without_the_guest": {"stacking": "cubic", "neighbours_ang": "4 S at 2.334", "bader_charge_e": 0.97}, "neighbours_ang": "3 S at 2.440, 1 S at 2.452", "move_off_the_site_ang": 0.06, "bader_charge_e": 1.85, "gap_on_a_mesh_that_misses_the_band_edges_eV": 2.56}}, {"height_ang": -5.85, "segregation_energy_eV": {"r2SCAN": 0.019}, "r2SCAN": {"without_the_guest": {"stacking": "cubic", "neighbours_ang": "4 S at 2.334", "bader_charge_e": 0.97}, "neighbours_ang": "4 S at 2.439", "move_off_the_site_ang": 0.0, "bader_charge_e": 1.85, "gap_on_a_mesh_that_misses_the_band_edges_eV": 2.54}}, {"height_ang": 9.73, "segregation_energy_eV": {"r2SCAN": 0.0}, "r2SCAN": {"without_the_guest": {"stacking": "cubic", "neighbours_ang": "4 S at 2.334", "bader_charge_e": 0.97}, "neighbours_ang": "4 S at 2.440", "move_off_the_site_ang": 0.0, "bader_charge_e": 1.85, "gap_on_a_mesh_that_misses_the_band_edges_eV": 2.54}}, {"height_ang": -12.07, "role": "the reference", "stands_at_eV": 0.022, "r2SCAN": {"without_the_guest": {"stacking": "cubic", "neighbours_ang": "4 S at 2.334", "bader_charge_e": 0.97}, "neighbours_ang": "4 S at 2.440", "move_off_the_site_ang": 0.0, "bader_charge_e": 1.85, "gap_on_a_mesh_that_misses_the_band_edges_eV": 2.53}}], "clean_fault_r2SCAN": {"energy_mJ_per_m2": 12.4, "expansion_along_the_normal_ang": 0.019, "volume_for_each_site_ang3": 19.59}, "perfect_crystal_r2SCAN": {"space_group": "F-43m (216)", "unstrained_cell_to_which_the_indices_refer": {"a_ang": 5.39, "b_ang": 5.39, "c_ang": 5.39, "alpha": 90.0, "beta": 90.0, "gamma": 90.0}, "bulk_modulus_at_fixed_shape_and_sites_GPa": 79, "unstrained_gap_eV": 2.71}, "structures_r2SCAN": {"about": "The atoms are those nearest the guest, in Å from it, with z along the fault's normal.", "cell_ang": [[11.435, -6.602, 0.0], [0.0, 13.203, 0.0], [0.0, 0.0, 24.915]], "at_a_height_of_0.39_ang": ["Sc 0.000 0.000 0.000", "S -2.007 -1.160 -0.766", "S 0.000 2.318 -0.766", "S 2.007 -1.159 -0.766", "S 0.000 0.000 2.450", "S 0.000 0.000 -3.828", "Zn 0.000 2.235 -3.146", "Zn 1.936 -1.118 -3.146", "Zn -1.936 -1.118 -3.147", "Zn -3.888 0.019 0.073", "Zn 1.962 3.358 0.074", "Zn 3.889 0.019 0.074", "Zn -1.928 -3.378 0.074", "Zn 1.927 -3.378 0.074", "Zn -1.962 3.358 0.074", "Zn -1.953 -1.127 3.210", "Zn 0.000 2.256 3.210", "Zn 1.954 -1.128 3.211"], "at_the_reference": ["Sc 0.000 0.000 0.000", "S 0.000 0.000 2.439", "S 1.991 1.150 -0.818", "S 0.000 -2.299 -0.818", "S -1.991 1.150 -0.818", "Zn -1.958 -3.351 0.016", "Zn -3.881 -0.020 0.016", "Zn -1.923 3.372 0.016", "Zn 1.923 3.372 0.016", "Zn 3.882 -0.020 0.016", "Zn 1.959 -3.351 0.016", "Zn -1.961 -1.132 3.166", "Zn 1.961 -1.132 3.166", "Zn 0.000 2.265 3.166", "Zn 1.925 1.111 -3.199", "Zn 0.001 -2.222 -3.199", "Zn -1.924 1.111 -3.200"]}, "run_times": ["r²SCAN relaxation of the perfect crystal, in the DFT code (2 atoms): 7 s on 8 vCPUs (AMD EPYC).", "r²SCAN relaxation of a fault, with single points of it and of the perfect crystal, in the DFT code, 2 runs (16 to 28 atoms): 29 to 82 s each on 16 vCPUs (AMD EPYC).", "a search of a guest's sites and forms on the learned potential PET-MAD (192 atoms): 83 s on 16 vCPUs (Intel Xeon).", "r²SCAN runs of the wide cell without a guest, in the DFT code, 2 runs (192 atoms): 27 to 81 s each on 16 vCPUs (AMD EPYC, AMD EPYC 9755).", "r²SCAN relaxation and single point of a guest at one site, in the DFT code, 6 runs (192 atoms): 463 to 566 s each on 16 vCPUs (AMD EPYC 9755, Intel Xeon 6975P-C).", "HSE06 single points on r²SCAN's structures, in the DFT code (192 atoms): 46 s on one H100.", "PBEsol search for the perfect crystal's volume, in the DFT code (2 atoms): 4 s on 8 vCPUs (AMD EPYC).", "PBEsol single points on r²SCAN's structures, in the DFT code, 3 runs (192 atoms): 165 to 192 s each on 16 vCPUs (AMD EPYC 9755, Intel Xeon 6975P-C)."]}